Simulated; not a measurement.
{"material": "C2/m Ni₃Sn₄(001) on Fd-3m ZnGa₂O₄(100)", "family": "metals on semiconductors and insulators", "design": {"substrate": "ZnGa2O4", "film": "Ni3Sn4", "fit": 1}, "method": "One abrupt interface between two stoichiometric slabs in vacuum, at 0 K, with the film strained to the substrate. Indices are on the axes of each space group's standard setting. Each crystal was relaxed beforehand in r²SCAN+rVV10 in VASP. The learned potential PET-MAD ranked its faces and endings, and with D3 chose the arrangement, and but for magnetic metals and some other magnets set the film's thinning and inner displacements and each slab's far face, which DFT holds as they are. r²SCAN+rVV10 in our DFT code (PAW, 480 eV, dipole correction) relaxed up to 6 Å on each side of the interface, and the same atoms of each slab alone, for up to three pairs of endings. The values are those of the pair with the highest work of separation less the cost of its two cuts, which is the potential's less what the bare slabs gain in DFT. That pair's bare substrate is then looked up in a table, made once beforehand, of the slabs that this library's calculations relaxed for the same cut of that face. The lowest in the same cell and on the same k-mesh is taken, unless one on another mesh, or in a smaller cell that tiles this one, is clearly lower. Any with more paired anions is passed over. The table's slab is run as it stands, in this cell and on this k-mesh, and here it's 0.52 J/m² lower than the search's own. So the work of separation, the substrate's bare levels and the dipole are that slab's. The bare film is the search's own, and may not be its lowest. The field that carries the joined cell's band edges to the interface is still fitted with the search's own slab. Band edges are those of the unstrained bulk crystals in HSE06, plus any spin–orbit shift, lined up by the atoms' potentials in each slab's middle, and followed to the interface along any field there. The spin–orbit shifts of ZnGa₂O₄ are from r²SCAN in VASP. For ZnGa₂O₄, VASP's first run ended with a residual of over 0.02 in its density, so the shifts are a second's, which left the kinetic energy's density unmixed.", "check_against_measurements": {"summary": "The barriers were compared with published measurements on 249 pairs, whatever face was measured and with a pair's two barriers related by its measured gap, and were 0.45 eV off for electrons and 0.53 for holes (root mean square), with the largest misses on wide gaps. Their differences between two substrates under one metal beat predicting none, though for electrons only narrowly without the gaps of over 5 eV, but those between two metals on one substrate didn't: they were 0.44 eV off against 0.38, though 70% of those measured at 0.2 eV or more had the right sign. The works were compared with those of 62 pairs, mostly from liquid drops on ceramics or glass and then raised by 28% (the median by which the solid metals' calculated surface energies exceed their liquids' measured surface tensions), and were 0.76 J/m² too high on average, most of all on nitrides, SiC and diamond, and their differences were worse than predicting none (1.04 against 0.54 J/m²). The dipole is unchecked. Where two metals' barriers were calculated to differ by 0.65 eV or more, the measured difference was typically a third of that, so a ranking of metals is the calculation's, and may not hold in real contacts. The 25 electron barriers that were calculated at 0.6 eV or less, with 1.5 eV or more for holes, were 0.5 eV too low on average. About a fifth of the library was added after this comparison: most of its magnets, ordered alloys and semimetals, every crystal of over 24 atoms, and those with Pr, Nd or a noble gas. Eleven electron barriers with those metals, seven of them Cr's, were then 0.77 eV off, or 0.43 without Cr on BN, which was 2.2 eV too low. Three more were stopped unfinished.", "properties": {"electron barrier": {"bar": "missed, with an error in a change of substrate of 0.63 eV, against a bar of 0.40 and 1.31 for predicting no change", "least_change_taken_as_resolved": "0.65 eV"}, "hole barrier": {"bar": "missed, with an error in a change of substrate of 0.80 eV, against a bar of 0.40 and 1.71 for predicting no change", "least_change_taken_as_resolved": "0.8 eV"}}, "failed": {"a barrier's change between two metals on one substrate": "an error of 0.44 eV, against a bar of 0.40 and 0.38 for predicting no change", "work of separation": "an error in a change of 1.04 J/m², against a bar of 0.45 and 0.54 for predicting no change"}}, "known_limit": "Against measurements of liquid metals on crystals with a gap, this method's works of separation did worse than predicting no change. They are those of ideal, clean faces, and can be many times the measured ones, above all on diamond, SiC and nitrides. Our DFT code often warns that a k-mesh, which is shifted off Γ, lacks the crystal's symmetry. For 107 bulk crystals with that warning, the HSE06 gaps were within 0.1 eV of VASP's. Its effect on the slabs is untested.", "warnings": ["Nothing tests how far the two crystals would react in time, or whether this interface could be grown. Other faces, endings or oxygen contents can give very different values."], "caution": "Some of these results are doubtful; see the notes after them.", "substrate": {"formula": "ZnGa2O4", "space_group": "Fd-3m", "lattice_lengths_A": [8.322, 8.322, 8.322], "face": "(100)", "cells_in_the_ending": 1, "outer_planes_before_relaxing": "GaO₂, Zn at 1.1 Å, Ga₂O₄ at 2.2 Å (the cut goes through a plane of Ga₂O₄, and leaves it partly filled, with GaO₂)", "on_the_relaxed_bare_face": "each element's outermost atom lies at a depth of 0.0 Å for O, 1.1 Å for Ga and 1.4 Å for Zn", "hse06_gap_eV": 4.41, "r2scan_rvv10_gap_without_spin_orbit_coupling_eV": 3.2, "spin_orbit_coupling_included": true, "bare_ionisation_energy_eV": 8.93, "bare_electron_affinity_eV": 4.51}, "film": {"formula": "Ni3Sn4", "space_group": "C2/m", "lattice_lengths_A": [12.135, 4.041, 5.201], "face": "(001)", "cells_in_the_ending": 1, "outer_planes_before_relaxing": "NiSn, Sn at 0.7 Å, Ni at 1.7 Å, Sn at 2.6 Å", "on_the_relaxed_bare_face": "each element's outermost atom lies at a depth of 0.0 Å for Sn and 0.1 Å for Ni", "note": "The lattice lengths are the unstrained crystal's, and the bare levels the strained film's.", "bare_work_function_eV": 4.45}, "fit": "3 cells of Ni₃Sn₄(001) on 2 of ZnGa₂O₄(100), with [130] along [001], in 69.3 Å² and 189 atoms; the film is strained by −2.9% and −3.0% in the plane and +3.0% along its normal", "values": {"electron_barrier_eV": 0.98, "hole_barrier_eV": 3.43, "work_of_separation_J_per_m2": 1.1, "shortest_distance_across_A": 1.92, "interface_dipole_eV": -1.04}, "standard_errors": {}, "definitions": {"electron_barrier_eV": "The substrate's conduction edge less the Fermi level.", "hole_barrier_eV": "The Fermi level less the substrate's valence edge.", "work_of_separation_J_per_m2": "The energy to part the interface into two relaxed slabs, with the film still strained.", "shortest_distance_across_A": "The shortest distance between an atom of the substrate and one of the film.", "interface_dipole_eV": "How far joining raises the film's levels against the substrate's, from where a common vacuum level puts them."}, "search": ["the learned potential PET-MAD, with D3's dispersion, relaxed 96 placings of 2 pairs of endings, and has a work of separation of 1.71 J/m² for this one, against its own bare slabs", "ZnGa₂O₄ ends, before relaxing and in one cell of its face, in GaO₂, Zn at 1.1 Å, Ga₂O₄ at 2.2 Å (the cut goes through a plane of Ga₂O₄, and leaves it partly filled, with GaO₂)", "Ni₃Sn₄ ends, before relaxing and in one cell of its face, in NiSn, Sn at 0.7 Å, Ni at 1.7 Å, Sn at 2.6 Å"], "other_endings": ["with ZnGa₂O₄ ending in another arrangement of the same planes, the search's own cells rank 0.25 J/m² behind in the same DFT, and that pair was taken no further"], "bonding": "shortest distance across 1.92 Å (Ni–O, the film's atom first); contacts within 1.17 times their covalent radii and 0.7 Å of both atoms' shortest: Ni–O 1.4 per nm² at 1.92 Å, Sn–O 5.8 per nm² at 2.06–2.36 Å, Ni–Ga 2.9 per nm² at 2.28–2.37 Å, Ni–Zn 1.4 per nm² at 2.51 Å, Sn–Ga 1.4 per nm² at 2.78 Å", "structure": {"cell_A": [[5.885, 5.885, 0.0], [-5.885, 5.885, 0.0], [0.0, 0.0, 48.0]], "symbols": "O Ga O Zn O O Ga Ga O O Zn O O Ga Ga O O Zn O O Ga Ga O O Zn O O Ga Ga O O Zn O O Ga Ga O O Zn O O Ga Ga O O Zn O O Ga Ga O O Zn O O Ga Ga O O Zn O Ga O O Ga O Zn O O Ga Ga O O Zn O O Ga Ga O O Zn O O Ga Ga O O Zn O O Ga Ga O O Zn O O Ga Ga O O Zn O O Ga Ga O O Zn O O Ga Ga O O Zn O O Ga Ga O O Zn O Ga O Ni Sn Sn Ni Sn Sn Ni Ni Sn Sn Ni Sn Sn Ni Ni Sn Sn Ni Sn Sn Ni Ni Sn Sn Ni Sn Sn Ni Ni Sn Sn Ni Sn Sn Ni Ni Sn Sn Ni Sn Sn Ni Ni Sn Sn Ni Sn Sn Ni Ni Sn Sn Ni Sn Sn Ni Ni Sn Sn Ni Sn Sn Ni", "substrate_atoms": 126, "positions_from_the_learned_potential_A": [[1.33, 3.34, 6.93], [-0.07, 4.23, 7.41], [-1.48, 5.25, 7.32], [2.41, 2.98, 8.4], [-0.05, 1.24, 9.25], [0.04, 4.49, 9.34], [-1.54, 5.88, 9.12], [-4.55, 5.91, 9.57], [2.82, 4.59, 9.48], [-3.04, 7.22, 9.34], [-0.01, 2.82, 10.4], [-4.29, 5.92, 11.45], [-1.64, 5.89, 11.28], [-2.92, 7.36, 11.44], [2.95, 4.43, 11.44], [-1.61, 8.83, 11.52], [1.62, 2.93, 11.52], [5.8, 5.88, 12.48], [2.94, 4.28, 13.41], [-2.94, 7.49, 13.41], [1.47, 2.94, 13.51], [-1.47, 8.83, 13.51], [0.0, 1.61, 13.6], [-0.0, 4.28, 13.6], [-2.94, 5.88, 14.55], [-1.34, 8.83, 15.5], [1.34, 2.94, 15.5], [-0.0, 4.41, 15.59], [0.0, 1.47, 15.59], [-4.55, 5.88, 15.69], [-1.34, 5.88, 15.69], [-2.94, 8.83, 16.63], [-0.0, 1.34, 17.58], [-0.0, 4.55, 17.58], [-1.47, 5.88, 17.67], [-4.41, 5.88, 17.67], [2.94, 4.55, 17.77], [-2.94, 7.22, 17.77], [0.0, 2.94, 18.71], [-4.28, 5.88, 19.66], [-1.61, 5.88, 19.66], [-2.94, 7.36, 19.75], [2.94, 4.41, 19.75], [-1.61, 8.83, 19.85], [1.61, 2.94, 19.85], [-5.88, 5.89, 20.79], [2.95, 4.27, 21.74], [-2.93, 7.52, 21.73], [1.47, 2.94, 21.85], [-1.47, 8.85, 21.8], [0.0, 1.6, 21.97], [-0.02, 4.25, 21.97], [-2.83, 5.9, 22.78], [-1.32, 8.8, 23.86], [1.35, 2.93, 23.85], [-0.11, 4.42, 23.96], [0.02, 1.43, 23.97], [-4.45, 5.85, 23.9], [-1.28, 5.93, 23.95], [2.98, 3.16, 24.98], [0.14, 4.55, 25.86], [1.86, 5.43, 25.73], [0.34, 1.31, 25.95], [1.33, 9.23, 6.93], [-0.07, 10.11, 7.41], [4.41, 5.25, 7.32], [2.41, 8.87, 8.4], [-0.05, 7.13, 9.25], [0.04, 10.37, 9.34], [4.34, 5.88, 9.12], [1.34, 5.91, 9.57], [-3.06, 4.59, 9.48], [2.85, 7.22, 9.34], [-0.01, 8.7, 10.4], [1.6, 5.92, 11.45], [4.25, 5.89, 11.28], [2.97, 7.36, 11.44], [-2.93, 4.43, 11.44], [-1.61, 2.94, 11.52], [1.62, 8.81, 11.52], [-0.08, 5.88, 12.48], [-2.94, 4.28, 13.41], [2.94, 7.49, 13.41], [1.47, 8.83, 13.51], [-1.47, 2.94, 13.51], [-0.0, 7.49, 13.6], [-0.0, 10.16, 13.6], [2.94, 5.88, 14.55], [-1.34, 2.94, 15.5], [1.34, 8.83, 15.5], [-0.0, 10.3, 15.59], [0.0, 7.36, 15.59], [1.34, 5.88, 15.69], [4.55, 5.88, 15.69], [2.94, 8.83, 16.63], [0.0, 7.22, 17.58], [-0.0, 10.43, 17.58], [4.41, 5.88, 17.67], [1.47, 5.88, 17.67], [-2.94, 4.55, 17.77], [2.94, 7.22, 17.77], [0.0, 8.83, 18.71], [1.61, 5.88, 19.66], [4.28, 5.88, 19.66], [2.94, 7.36, 19.75], [-2.94, 4.41, 19.75], [-1.61, 2.94, 19.85], [1.61, 8.83, 19.85], [0.0, 5.83, 20.76], [-2.93, 4.26, 21.74], [2.94, 7.5, 21.75], [1.46, 8.86, 21.8], [-1.46, 2.92, 21.81], [-0.0, 7.5, 21.84], [-0.02, 10.17, 21.96], [3.08, 5.87, 22.82], [-1.37, 2.89, 23.89], [1.27, 8.76, 23.78], [-0.03, 10.3, 23.98], [-0.02, 7.27, 23.73], [1.38, 5.85, 23.94], [4.6, 5.89, 24.05], [2.9, 8.36, 24.76], [0.35, 10.42, 25.93], [-4.1, 5.84, 25.74], [2.06, 7.3, 26.08], [-1.36, 6.04, 40.91], [-2.98, 8.0, 41.07], [-5.67, 6.04, 40.55], [-3.43, 6.04, 39.43], [-1.12, 6.04, 38.43], [2.07, 2.11, 37.86], [-5.49, 6.04, 37.71], [0.05, 2.12, 36.03], [-1.65, 8.0, 35.91], [-4.34, 6.04, 35.26], [-2.07, 6.02, 34.29], [0.2, 2.08, 33.33], [-2.49, 7.97, 32.67], [-4.19, 6.0, 32.56], [1.3, 2.08, 30.92], [5.53, 6.01, 30.63], [-3.09, 6.02, 30.14], [-0.8, 6.01, 29.12], [1.45, 2.14, 27.84], [-1.28, 7.96, 27.46], [-2.84, 5.95, 27.62], [-1.36, 9.96, 40.91], [2.91, 6.04, 41.07], [0.22, 4.08, 40.55], [2.45, 4.08, 39.43], [-1.12, 9.96, 38.43], [2.07, 6.04, 37.86], [0.39, 4.08, 37.71], [0.05, 6.04, 36.03], [4.24, 6.04, 35.91], [1.54, 4.07, 35.26], [3.81, 4.06, 34.29], [0.2, 6.01, 33.33], [3.39, 6.0, 32.67], [1.69, 4.04, 32.56], [1.36, 6.0, 30.98], [-0.33, 4.04, 30.7], [2.87, 3.95, 30.11], [-0.77, 9.92, 29.06], [1.55, 5.98, 28.45], [4.85, 5.9, 27.07], [3.04, 4.13, 27.3], [-1.36, 2.11, 40.91], [-2.98, 4.08, 41.07], [0.22, 8.0, 40.55], [2.45, 8.0, 39.43], [-1.12, 2.12, 38.43], [-3.82, 4.08, 37.86], [0.39, 8.0, 37.71], [0.05, 9.96, 36.03], [-1.65, 4.08, 35.91], [1.54, 8.0, 35.26], [-2.07, 2.1, 34.29], [0.2, 9.93, 33.33], [-2.49, 4.04, 32.67], [1.69, 7.96, 32.56], [1.32, 9.93, 30.91], [-0.33, 7.97, 30.7], [2.91, 8.01, 30.16], [-0.73, 2.1, 29.01], [1.47, 9.82, 28.03], [-1.17, 4.09, 27.38], [3.12, 7.87, 27.55]], "relaxed_positions_A": [[1.33, 3.34, 6.93], [-0.07, 4.23, 7.41], [-1.48, 5.25, 7.32], [2.41, 2.98, 8.4], [-0.05, 1.24, 9.25], [0.04, 4.49, 9.34], [-1.54, 5.88, 9.12], [-4.55, 5.91, 9.57], [2.82, 4.59, 9.48], [-3.04, 7.22, 9.34], [-0.01, 2.82, 10.4], [-4.29, 5.92, 11.45], [-1.64, 5.89, 11.28], [-2.92, 7.36, 11.44], [2.95, 4.43, 11.44], [-1.61, 8.83, 11.52], [1.62, 2.93, 11.52], [5.8, 5.88, 12.48], [2.94, 4.28, 13.41], [-2.94, 7.49, 13.41], [1.47, 2.94, 13.51], [-1.47, 8.83, 13.51], [0.0, 1.61, 13.6], [0.0, 4.28, 13.6], [-2.94, 5.88, 14.55], [-1.34, 8.83, 15.5], [1.34, 2.94, 15.5], [0.0, 4.41, 15.59], [0.0, 1.47, 15.59], [-4.55, 5.88, 15.69], [-1.34, 5.88, 15.69], [-2.94, 8.83, 16.63], [0.0, 1.34, 17.58], [0.0, 4.55, 17.58], [-1.47, 5.88, 17.67], [-4.41, 5.88, 17.67], [2.94, 4.55, 17.77], [-2.94, 7.22, 17.77], [0.0, 2.94, 18.71], [-4.28, 5.88, 19.66], [-1.61, 5.88, 19.66], [-2.94, 7.36, 19.75], [2.94, 4.41, 19.75], [-1.61, 8.83, 19.85], [1.61, 2.94, 19.85], [-5.88, 5.89, 20.81], [2.94, 4.27, 21.73], [-2.93, 7.51, 21.72], [1.47, 2.94, 21.86], [-1.47, 8.84, 21.81], [0.01, 1.6, 21.96], [-0.02, 4.25, 21.95], [-2.84, 5.9, 22.8], [-1.34, 8.79, 23.86], [1.36, 2.93, 23.84], [-0.11, 4.42, 23.96], [0.02, 1.43, 23.98], [-4.46, 5.85, 23.91], [-1.27, 5.92, 23.92], [2.98, 3.17, 25.01], [0.14, 4.55, 25.85], [1.88, 5.42, 25.74], [0.32, 1.31, 25.95], [1.33, 9.23, 6.93], [-0.07, 10.11, 7.41], [4.41, 5.25, 7.32], [2.41, 8.87, 8.4], [-0.05, 7.13, 9.25], [0.04, 10.37, 9.34], [4.34, 5.88, 9.12], [1.34, 5.91, 9.57], [-3.06, 4.59, 9.48], [2.85, 7.22, 9.34], [-0.01, 8.7, 10.4], [1.6, 5.92, 11.45], [4.25, 5.89, 11.28], [2.97, 7.36, 11.44], [-2.93, 4.43, 11.44], [-1.61, 2.94, 11.52], [1.62, 8.81, 11.52], [-0.08, 5.88, 12.48], [-2.94, 4.28, 13.41], [2.94, 7.49, 13.41], [1.47, 8.83, 13.51], [-1.47, 2.94, 13.51], [0.0, 7.49, 13.6], [0.0, 10.16, 13.6], [2.94, 5.88, 14.55], [-1.34, 2.94, 15.5], [1.34, 8.83, 15.5], [0.0, 10.3, 15.59], [0.0, 7.36, 15.59], [1.34, 5.88, 15.69], [4.55, 5.88, 15.69], [2.94, 8.83, 16.63], [0.0, 7.22, 17.58], [0.0, 10.43, 17.58], [4.41, 5.88, 17.67], [1.47, 5.88, 17.67], [-2.94, 4.55, 17.77], [2.94, 7.22, 17.77], [0.0, 8.83, 18.71], [1.61, 5.88, 19.66], [4.28, 5.88, 19.66], [2.94, 7.36, 19.75], [-2.94, 4.41, 19.75], [-1.61, 2.94, 19.85], [1.61, 8.83, 19.85], [0.0, 5.83, 20.78], [-2.93, 4.26, 21.73], [2.94, 7.5, 21.74], [1.46, 8.86, 21.81], [-1.46, 2.92, 21.82], [-0.0, 7.5, 21.83], [-0.01, 10.16, 21.95], [3.06, 5.88, 22.83], [-1.37, 2.9, 23.87], [1.28, 8.76, 23.79], [-0.05, 10.3, 24.0], [-0.01, 7.27, 23.73], [1.38, 5.84, 23.93], [4.6, 5.9, 24.01], [2.91, 8.39, 24.79], [0.3, 10.41, 25.92], [-4.14, 5.82, 25.76], [2.14, 7.27, 26.08], [-1.39, 6.05, 40.92], [-3.01, 8.01, 41.07], [-5.69, 6.05, 40.56], [-3.46, 6.05, 39.44], [-1.15, 6.05, 38.44], [2.04, 2.12, 37.87], [-5.52, 6.05, 37.72], [0.02, 2.13, 36.04], [-1.68, 8.01, 35.92], [-4.37, 6.04, 35.27], [-2.1, 6.03, 34.3], [0.17, 2.09, 33.34], [-2.52, 7.97, 32.68], [-4.22, 6.01, 32.56], [1.28, 2.1, 30.93], [5.52, 6.01, 30.68], [-3.1, 6.06, 30.11], [-0.79, 6.03, 29.13], [1.47, 2.12, 27.85], [-1.25, 7.99, 27.5], [-2.79, 5.97, 27.59], [-1.39, 9.97, 40.92], [2.88, 6.05, 41.07], [0.19, 4.09, 40.56], [2.42, 4.08, 39.44], [-1.15, 9.97, 38.44], [2.04, 6.05, 37.87], [0.36, 4.09, 37.72], [0.02, 6.05, 36.04], [4.21, 6.05, 35.92], [1.51, 4.08, 35.27], [3.78, 4.07, 34.3], [0.17, 6.02, 33.34], [3.36, 6.01, 32.68], [1.66, 4.05, 32.56], [1.32, 6.01, 30.98], [-0.35, 4.06, 30.72], [2.86, 3.95, 30.1], [-0.75, 9.94, 29.08], [1.58, 6.0, 28.45], [4.86, 5.9, 27.13], [3.04, 4.1, 27.34], [-1.39, 2.12, 40.92], [-3.01, 4.09, 41.07], [0.19, 8.01, 40.56], [2.42, 8.01, 39.44], [-1.15, 2.12, 38.44], [-3.85, 4.08, 37.87], [0.36, 8.01, 37.72], [0.02, 9.97, 36.04], [-1.68, 4.09, 35.92], [1.51, 8.01, 35.27], [-2.1, 2.1, 34.3], [0.17, 9.94, 33.34], [-2.52, 4.05, 32.68], [1.66, 7.97, 32.56], [1.31, 9.93, 30.91], [-0.36, 7.98, 30.74], [2.92, 8.0, 30.18], [-0.68, 2.09, 29.06], [1.53, 9.83, 28.14], [-1.12, 4.08, 27.41], [3.17, 7.91, 27.58]], "largest_force_eV_per_A": 0.077}, "notes_on_the_results": {"warnings": ["ZnGa₂O₄'s bare levels, and so the dipole, are those of its partly filled plane, and may be far from a real surface's. So may the line-up, where the crystals hardly bond.", "The joined cell has rearranged, moving an atom of O in ZnGa₂O₄ by 2.6 Å, and another search could end elsewhere.", "Alone, the slab of ZnGa₂O₄ has rearranged, moving an atom of O by 2.9 Å. Its bare levels are that slab's, and the work is measured against it.", "The method joins the film to the table's slab again only where under 0.5 J/m² of work is left, so this joined cell is the search's own, and may not be the lowest. A lower one would have a higher work, and could have another line-up and dipole.", "The comparison with measurements had each search's own bare slabs and joined cell, so it doesn't test a work that is found this way."]}, "run_times": ["structure search with the learned potential PET-MAD and D3 (189 atoms): 675 s on 16 vCPUs (Intel Xeon).", "r²SCAN+rVV10 potentials and edges of a bulk crystal in our DFT code (14 atoms): 4 s on 16 vCPUs (AMD EPYC).", "HSE06 band edges of a bulk crystal in our DFT code (14 atoms): 18 s on 16 vCPUs (Intel Xeon).", "r²SCAN+rVV10 relaxation of a slab in our DFT code, 5 runs (63 to 189 atoms): 45 to 598 s each on 16 vCPUs (AMD EPYC, Intel Xeon).", "r²SCAN+rVV10 single point of a slab in our DFT code, 2 runs (189 atoms): 368 to 591 s each on 60 vCPUs (Intel Xeon).", "r²SCAN+rVV10 single point of a slab in our DFT code, 3 runs (63 to 126 atoms): 100 to 119 s each on 16 vCPUs (AMD EPYC, Intel Xeon).", "r²SCAN+rVV10 single point of the table's slab in our DFT code (126 atoms): 208 s on 16 vCPUs (Intel Xeon).", "HSE06 band edges of ZnGa₂O₄, at listed points and over the zone, in our DFT code (14 atoms): 19 s on 16 vCPUs (AMD EPYC)."]}